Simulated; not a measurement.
{"formula": "PbP6N12H4", "space_group": "Fmm2", "property": "effective masses", "method": {"name": "r²SCAN without spin–orbit coupling or phonons, as the bare bands' conductivity masses, averaged over each edge's carriers at 300 K", "program": "The DFT code and BoltzTraP2 26.3.1"}, "notes": ["A carrier's mass is the harmonic mean over directions.", "The distance to the next band is the least at one k-point, among the states within 0.1 eV of the edge.", "Spin–orbit coupling on its heavy atoms can change the masses markedly.", "Coordinates of k are in the reciprocal axes of the conventional cell.", "The remaining notes are on the crystal's structure and ground state.", "The gap in r²SCAN is typically 20 to 30% too narrow, by our tests.", "With spin–orbit coupling a gap in r²SCAN is usually too narrow, so it needn't be nearer the real one than the gap without."], "caution": "Some of these results are doubtful; see the notes after them.", "structure": {"cell": {"a": 8.708, "b": 23.028, "c": 4.949}, "sites": [["Pb", "4a", 0, 0, 0.002], ["P", "8c", 0, 0.2145, 0.4437], ["P", "16e", 0.1633, 0.0984, 0.4918], ["N", "8c", 0, 0.0727, 0.5809], ["N", "8c", 0, 0.2285, 0.125], ["N", "16e", 0.148, 0.1717, 0.5187], ["N", "16e", 0.1993, 0.0788, 0.1858], ["H", "16e", 0.2475, 0.1916, 0.0072]], "relaxed_in": "r²SCAN", "starting_structure": "a guess, made by putting other elements into another crystal's structure, and relaxing or resizing it with learned potentials"}, "values": {"electron_mass_mₑ": 1.9, "electron_masses_by_direction_mₑ": {"along b": 1.1, "along c": 1.7, "along a": 7.6}, "electron_density_of_states_mass_mₑ": 2.9, "effective_density_of_conduction_states_at_300_K_per_cm3": 1.2e+20, "conduction_bottom_at": "zone-boundary point k = (1, 1, 0)", "distance_to_the_next_conduction_band_eV": 0.21, "hole_mass_mₑ": 3.0, "hole_masses_by_direction_mₑ": {"along c": 1.8, "along a": 3.0, "along b": 8.5}, "hole_density_of_states_mass_mₑ": 3.7, "effective_density_of_valence_states_at_300_K_per_cm3": 1.8e+20, "valence_top_at": "Γ", "distance_to_the_next_valence_band_eV": 0.69}, "ground_state": {"method": "r²SCAN", "program": "dft", "energy_above_hull_meV_per_atom": 0, "magnetic_order": "none"}, "notes_on_the_results": {"on_the_method": {"known_error": "We have no test on bands as narrow as its holes', whose masses depend strongly on the functional, and whose real carriers often hop as small polarons."}}, "run_times": {"this_property": ["r²SCAN single point with band energies, 5 runs (23 atoms, 36 k-points): from 11 s (bands at 48 k-points) to 25 s (bands at 320 k-points) on 16 vCPUs (AMD EPYC), summing to 99 s.", "r²SCAN single point with band energies (23 atoms, 36 k-points, bands at 2 k-points): 13 s on 4 vCPUs (AMD EPYC).", "BoltzTraP2, band interpolation and Boltzmann transport (23 atoms, 4 bands, 371 irreducible k-points): 7 s on 4 vCPUs (Intel Xeon).", "Together these used 28 vCPU-minutes."]}}